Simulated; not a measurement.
{"property": "segregation of a dopant, solute or vacancy to a planar fault", "host": "ZnO", "host_structure": "wurtzite", "fault": "I1 stacking fault on (0 0 0 1)", "guest": "Ag on a site of Zn, at a charge of −1", "series": ["Guests on sites of Zn at the I1 stacking fault on (0 0 0 1) in wurtzite ZnO"], "definition": "A segregation energy is that of the cell with the guest at a site, less that with it at the reference, 11.4 Å from the fault's middle. A negative one means that the fault binds the guest. The cell has a uniform background of opposite charge, and no free carriers. The record is for this charge alone, which needn't be the stable one. The fault is polar: in r²SCAN an electron's potential energy steps by −0.082 eV across it, as the height rises towards the cation face. So a negative guest lies 0.082 eV higher anywhere below the fault, until free carriers screen the step. Its energies are shifted to count from the crystal on the other side, with the repeated cell's own field taken out. Every method takes r²SCAN's step, so they agree more than they otherwise would.", "method": "r²SCAN, with plane waves and PAW, in a fixed periodic cell of 216 sites, in which the faults lie 23 Å apart and the guest 11.2 Å from its images. The learned potential PET-MAD, which knows no charge, relaxed 24 starts, with the guest or its neighbours pushed off each site. r²SCAN relaxed every atom, from each ideal site, shaken and without symmetry. The plane waves faded out smoothly about a cutoff of 540 eV, with Gaussian smearing of 0.01 eV, and energies are taken to zero width. The k-mesh was 2×2×1, shifted off Γ. The DFT code's search for lower electronic states ran on each final structure, and included magnetic ones. HSE06 and PBEsol repeated the main sites as single points on r²SCAN's structures, at 510 and 510 eV. The structures were scaled by 0.999 for PBEsol, which brings the pure host to that functional's own volume. There is no spin–orbit coupling, and no vibration or temperature. Neighbours are listed out to 2.40 Å, or to 1.22 times the nearest one's distance if that is more.", "known_errors": "No segregation energy has been checked against a measurement. Wider or longer cells moved ten guests' energies by 0.003 eV (3%) on average, and at most by 0.019. A search with about three times the starts, and harder shakes, changed one of 32 cases drawn at random by over 0.01 eV: an interstitial H, by 0.08. None of those guests had a lone pair.", "segregation_energy_on_the_site_nearest_the_fault's_middle_eV": {"r2SCAN": -0.002, "HSE06": -0.004, "PBEsol": 0.001}, "agreement": "Every method is within 0.01 of zero.", "lowest_site_near_the_fault": {"height_ang": 1.62, "segregation_energy_eV": {"r2SCAN": -0.01, "HSE06": -0.022, "PBEsol": -0.007}}, "sites": [{"height_ang": -0.99, "segregation_energy_eV": {"r2SCAN": -0.002, "HSE06": -0.004, "PBEsol": 0.001}, "r2SCAN": {"without_the_guest": {"stacking": "cubic", "neighbours_ang": "3 O at 1.971, 1 O at 1.983", "bader_charge_e": 1.29}, "neighbours_ang": "1 O at 2.280, 3 O at 2.298", "move_off_the_site_ang": 0.19, "bader_charge_e": 0.55, "gap_on_a_mesh_that_misses_the_band_edges_eV": 1.23}}, {"height_ang": 1.62, "segregation_energy_eV": {"r2SCAN": -0.01, "HSE06": -0.022, "PBEsol": -0.007}, "r2SCAN": {"without_the_guest": {"stacking": "hexagonal", "neighbours_ang": "3 O at 1.971, 1 O at 1.978", "bader_charge_e": 1.28}, "neighbours_ang": "3 O at 2.278, 1 O at 2.315", "move_off_the_site_ang": 0.05, "bader_charge_e": 0.55, "gap_on_a_mesh_that_misses_the_band_edges_eV": 1.21}}, {"height_ang": -3.6, "segregation_energy_eV": {"r2SCAN": 0.112}, "r2SCAN": {"without_the_guest": {"stacking": "hexagonal", "neighbours_ang": "3 O at 1.971, 1 O at 1.978", "bader_charge_e": 1.29}, "neighbours_ang": "1 O at 2.275, 2 O at 2.289, 1 O at 2.293", "move_off_the_site_ang": 0.08, "bader_charge_e": 0.55, "gap_on_a_mesh_that_misses_the_band_edges_eV": 1.13}}, {"height_ang": 4.23, "segregation_energy_eV": {"r2SCAN": -0.001}, "r2SCAN": {"without_the_guest": {"stacking": "hexagonal", "neighbours_ang": "3 O at 1.971, 1 O at 1.978", "bader_charge_e": 1.29}, "neighbours_ang": "1 O at 2.283, 3 O at 2.295", "move_off_the_site_ang": 0.15, "bader_charge_e": 0.55, "gap_on_a_mesh_that_misses_the_band_edges_eV": 1.25}}, {"height_ang": 9.44, "segregation_energy_eV": {"r2SCAN": 0.0}, "r2SCAN": {"without_the_guest": {"stacking": "hexagonal", "neighbours_ang": "3 O at 1.971, 1 O at 1.978", "bader_charge_e": 1.29}, "neighbours_ang": "1 O at 2.282, 3 O at 2.295", "move_off_the_site_ang": 0.15, "bader_charge_e": 0.55, "gap_on_a_mesh_that_misses_the_band_edges_eV": 1.21}}, {"height_ang": -11.42, "role": "the reference", "stands_at_eV": 0.082, "r2SCAN": {"without_the_guest": {"stacking": "hexagonal", "neighbours_ang": "3 O at 1.971, 1 O at 1.978", "bader_charge_e": 1.29}, "neighbours_ang": "1 O at 2.282, 3 O at 2.295", "move_off_the_site_ang": 0.15, "bader_charge_e": 0.55, "gap_on_a_mesh_that_misses_the_band_edges_eV": 1.19}}], "clean_fault_r2SCAN": {"energy_mJ_per_m2": 34.0, "expansion_along_the_normal_ang": 0.012, "volume_for_each_site_ang3": 11.82}, "perfect_crystal_r2SCAN": {"space_group": "P6_3mc (186)", "unstrained_cell_to_which_the_indices_refer": {"a_ang": 3.236, "b_ang": 3.236, "c_ang": 5.212, "alpha": 90.0, "beta": 90.0, "gamma": 120.0}, "bulk_modulus_at_fixed_shape_and_sites_GPa": 150, "unstrained_gap_eV": 1.26}, "structures_r2SCAN": {"about": "The atoms are those nearest the guest, in Å from it, with z along the fault's normal.", "cell_ang": [[9.707, -5.604, 0.0], [0.0, 11.208, 0.0], [-1.618, 0.934, 23.465]], "at_a_height_of_-0.99_ang": ["Ag 0.000 0.000 0.000", "O -0.003 -0.004 2.280", "O 1.827 -1.059 -0.905", "O -0.002 2.110 -0.906", "O -1.829 -1.058 -0.905", "Zn 1.655 0.953 2.464", "Zn -1.660 0.954 2.465", "Zn -0.002 -1.919 2.465", "Zn 1.630 2.808 -0.185", "Zn 3.248 0.005 -0.185", "Zn -1.634 2.808 -0.185", "Zn 1.616 -2.822 -0.185", "Zn -3.251 0.005 -0.185", "Zn -1.620 -2.821 -0.185", "Zn 1.619 -0.939 -2.808", "Zn -0.002 1.869 -2.809", "Zn -1.622 -0.939 -2.808", "O -0.002 -0.003 -3.445"], "at_the_reference": ["Ag 0.000 0.000 0.000", "O -0.002 -0.002 2.282", "O -0.002 2.121 -0.875", "O 1.836 -1.063 -0.874", "O -1.839 -1.062 -0.874", "Zn -0.002 1.908 2.497", "Zn 1.652 -0.957 2.497", "Zn -1.656 -0.957 2.497", "Zn 1.626 2.811 -0.144", "Zn 3.249 0.001 -0.144", "Zn -1.630 2.811 -0.144", "Zn 1.620 -2.819 -0.144", "Zn -3.252 0.001 -0.144", "Zn -1.624 -2.818 -0.144", "Zn 1.619 -0.938 -2.774", "Zn -0.002 1.870 -2.775", "Zn -1.623 -0.938 -2.774", "O -0.002 -0.002 -3.410"]}, "run_times": ["r²SCAN relaxation of the perfect crystal, in the DFT code (4 atoms): 13 s on 8 vCPUs (AMD EPYC).", "r²SCAN relaxation of a fault, with single points of it and of the perfect crystal, in the DFT code, 2 runs (18 to 38 atoms): 54 to 110 s each on 16 vCPUs (AMD EPYC).", "a search of a guest's sites and forms on the learned potential PET-MAD (216 atoms): 191 s on 16 vCPUs (AMD EPYC).", "r²SCAN runs of the wide cell without a guest, in the DFT code, 2 runs (216 atoms): 51 to 176 s each on 16 vCPUs (AMD EPYC, Intel Xeon).", "r²SCAN relaxation and single point of a guest at one site, in the DFT code, 6 runs (216 atoms): 447 to 1,792 s each on 16 vCPUs (AMD EPYC, Intel Xeon).", "HSE06 single points on r²SCAN's structures, in the DFT code (216 atoms): 74 s on one H100.", "PBEsol search for the perfect crystal's volume, in the DFT code (4 atoms): 4 s on 8 vCPUs (AMD EPYC).", "PBEsol single points on r²SCAN's structures, in the DFT code, 3 runs (216 atoms): 287 to 746 s each on 16 vCPUs (AMD EPYC, AMD EPYC 9755)."]}